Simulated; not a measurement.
{"series": "Wet etching by F⁻, with 2 further water molecules: Si(OH)₃ bound to a bridging C", "what_changes": "the group that leaves", "about": "These values are gathered from the members' own records, and the series may have further members that aren't given here. A pair of members is compared in the methods that have both. The methods disagree on it if two put it in opposite orders, each by more than any stated margin, and it's otherwise too close to tell if one is within that margin. Signs are counted likewise. A percentage is null where the mean size is within the margin. Agreement between methods doesn't show that they're right.", "quantities": [{"quantity": "the free-energy barrier at 25 °C, in kJ/mol, as the largest rise from the separate reactants, their complex or an intermediate", "methods_and_checks": ["Each cluster is a free molecule, whose name gives the bond that breaks after a dash, or as atoms 1 and 2 of its SMILES, and one step's rate isn't a film's etch rate. The functionals' values are def2-TZVPD single points by PySCF 2.15.1, in SMD water unless another continuum is named, on B3LYP-D4's structures, which a learned potential proposed, and with B3LYP-D4's vibrations. Any CCSD(T) is Psi4 1.11's DLPNO, with MP2's correction to the basis limit and ωB97M-V's solvation. The separate reactants are the cluster alone, and the etchant with its waters, each at 1 mol/L but for water, which is pure. Every method's barrier is along the path whose top is the lowest found by ωB97M-V, though it may start from a minimum beside that path, and every method's highest free energy is on that same path, which needn't be the lowest by the other methods. These calculations missed their check against measurements. ωB97M-V's barriers are 13 kJ/mol (17%) off on average for molecules in water, and order 49 of 53 clearly different pairs rightly, but its differences are about as far off as the measured ones are large. Against films' etch rates it's 27 kJ/mol (30%) off for Si, Ge and their compounds, and 44 (54%) too low for metals' oxides. It orders only 24 of 35 clear pairs of films rightly, and wrongly makes nitride faster than silica in dilute HF, and Ge slower than Si in H₂O₂."], "members": [{"member": "Si(OH)₃–CH₃", "note": "Associative.", "ωB97M-V": 144.7, "PBE0-D3(BJ)": 145.9, "r²SCAN-D4": 139.4, "LC-ωPBE-D3(BJ)": 159.2, "CCSD(T)": 144.0, "ωB97M-V in C-PCM": 144.6}, {"member": "Si(OH)₃–CH₂SiH₃", "note": "Associative.", "ωB97M-V": 117.2, "PBE0-D3(BJ)": 120.5, "r²SCAN-D4": 116.4, "LC-ωPBE-D3(BJ)": 135.9, "CCSD(T)": 115.1, "ωB97M-V in C-PCM": 116.3}], "agreement": {"margin": 4.0, "all methods": {"on_each_member's_sign": {"agree": 2, "disagree": 0}, "on_each_pair's_order": {"agree": 1, "disagree": 0}}, "PBE0-D3(BJ) against ωB97M-V": {"on_each_member's_sign": {"agree": 2, "disagree": 0}, "on_each_pair's_order": {"agree": 1, "disagree": 0}, "mean_difference": 2.25, "mean_absolute_difference_as_percent_of_the_mean_size": 1.7, "mean_absolute_difference_in_changes_between_members_as_percent_of_their_mean_size": 7.6}, "r²SCAN-D4 against ωB97M-V": {"on_each_member's_sign": {"agree": 2, "disagree": 0}, "on_each_pair's_order": {"agree": 1, "disagree": 0}, "mean_difference": -3.05, "mean_absolute_difference_as_percent_of_the_mean_size": 2.3, "mean_absolute_difference_in_changes_between_members_as_percent_of_their_mean_size": 16.4}, "LC-ωPBE-D3(BJ) against ωB97M-V": {"on_each_member's_sign": {"agree": 2, "disagree": 0}, "on_each_pair's_order": {"agree": 1, "disagree": 0}, "mean_difference": 16.6, "mean_absolute_difference_as_percent_of_the_mean_size": 12.7, "mean_absolute_difference_in_changes_between_members_as_percent_of_their_mean_size": 15.3}, "CCSD(T) against ωB97M-V": {"on_each_member's_sign": {"agree": 2, "disagree": 0}, "on_each_pair's_order": {"agree": 1, "disagree": 0}, "mean_difference": -1.4, "mean_absolute_difference_as_percent_of_the_mean_size": 1.1, "mean_absolute_difference_in_changes_between_members_as_percent_of_their_mean_size": 5.1}, "ωB97M-V in C-PCM against ωB97M-V": {"on_each_member's_sign": {"agree": 2, "disagree": 0}, "on_each_pair's_order": {"agree": 1, "disagree": 0}, "mean_difference": -0.5, "mean_absolute_difference_as_percent_of_the_mean_size": 0.4, "mean_absolute_difference_in_changes_between_members_as_percent_of_their_mean_size": 2.9}}}, {"quantity": "the path's highest free energy above the separate reactants at 25 °C, in kJ/mol", "methods_and_checks": ["Each cluster is a free molecule, whose name gives the bond that breaks after a dash, or as atoms 1 and 2 of its SMILES, and one step's rate isn't a film's etch rate. The functionals' values are def2-TZVPD single points by PySCF 2.15.1, in SMD water unless another continuum is named, on B3LYP-D4's structures, which a learned potential proposed, and with B3LYP-D4's vibrations. Any CCSD(T) is Psi4 1.11's DLPNO, with MP2's correction to the basis limit and ωB97M-V's solvation. The separate reactants are the cluster alone, and the etchant with its waters, each at 1 mol/L but for water, which is pure. Every method's barrier is along the path whose top is the lowest found by ωB97M-V, though it may start from a minimum beside that path, and every method's highest free energy is on that same path, which needn't be the lowest by the other methods. These calculations missed their check against measurements. ωB97M-V's barriers are 13 kJ/mol (17%) off on average for molecules in water, and order 49 of 53 clearly different pairs rightly, but its differences are about as far off as the measured ones are large. Against films' etch rates it's 27 kJ/mol (30%) off for Si, Ge and their compounds, and 44 (54%) too low for metals' oxides. It orders only 24 of 35 clear pairs of films rightly, and wrongly makes nitride faster than silica in dilute HF, and Ge slower than Si in H₂O₂."], "members": [{"member": "Si(OH)₃–CH₃", "ωB97M-V": 144.7, "PBE0-D3(BJ)": 143.2, "r²SCAN-D4": 131.3, "LC-ωPBE-D3(BJ)": 159.2, "CCSD(T)": 144.0, "ωB97M-V in C-PCM": 139.9}, {"member": "Si(OH)₃–CH₂SiH₃", "ωB97M-V": 117.2, "PBE0-D3(BJ)": 117.3, "r²SCAN-D4": 107.4, "LC-ωPBE-D3(BJ)": 135.9, "CCSD(T)": 115.1, "ωB97M-V in C-PCM": 111.1}], "agreement": {"margin": 4.0, "all methods": {"on_each_member's_sign": {"agree": 2, "disagree": 0}, "on_each_pair's_order": {"agree": 1, "disagree": 0}}, "PBE0-D3(BJ) against ωB97M-V": {"on_each_member's_sign": {"agree": 2, "disagree": 0}, "on_each_pair's_order": {"agree": 1, "disagree": 0}, "mean_difference": -0.7, "mean_absolute_difference_as_percent_of_the_mean_size": 0.6, "mean_absolute_difference_in_changes_between_members_as_percent_of_their_mean_size": 5.8}, "r²SCAN-D4 against ωB97M-V": {"on_each_member's_sign": {"agree": 2, "disagree": 0}, "on_each_pair's_order": {"agree": 1, "disagree": 0}, "mean_difference": -11.6, "mean_absolute_difference_as_percent_of_the_mean_size": 8.9, "mean_absolute_difference_in_changes_between_members_as_percent_of_their_mean_size": 13.1}, "LC-ωPBE-D3(BJ) against ωB97M-V": {"on_each_member's_sign": {"agree": 2, "disagree": 0}, "on_each_pair's_order": {"agree": 1, "disagree": 0}, "mean_difference": 16.6, "mean_absolute_difference_as_percent_of_the_mean_size": 12.7, "mean_absolute_difference_in_changes_between_members_as_percent_of_their_mean_size": 15.3}, "CCSD(T) against ωB97M-V": {"on_each_member's_sign": {"agree": 2, "disagree": 0}, "on_each_pair's_order": {"agree": 1, "disagree": 0}, "mean_difference": -1.4, "mean_absolute_difference_as_percent_of_the_mean_size": 1.1, "mean_absolute_difference_in_changes_between_members_as_percent_of_their_mean_size": 5.1}, "ωB97M-V in C-PCM against ωB97M-V": {"on_each_member's_sign": {"agree": 2, "disagree": 0}, "on_each_pair's_order": {"agree": 1, "disagree": 0}, "mean_difference": -5.45, "mean_absolute_difference_as_percent_of_the_mean_size": 4.2, "mean_absolute_difference_in_changes_between_members_as_percent_of_their_mean_size": 4.7}}}]}